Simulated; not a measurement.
{"formula": "NpP2S6", "space_group": "P4_2/m", "property": "magnetic ordering temperature, exchange couplings and magnons", "method": {"name": "r²SCAN+rVV10 fit to collinear orders' energies, with a classical Monte Carlo", "program": "The DFT code and UppASD 6.0.2", "known_error": "Our tests had too few crystals with such spins to give its error."}, "notes": ["These values belong to the calculated collinear order, which may well not be the real one, and another order would have others.", "The couplings are from the energies of collinear orders, with the relaxed crystal held. 11 runs were made, in cells of up to 36 atoms. The k-meshes have 24 to 36 points. The order's distortion, which is averaged out of the structure, is left out of these runs too. It lowers the calculated order, so the model can understate that order's stability and its ordering temperature.", "The Curie–Weiss temperature is much rougher than an ordering temperature, and can have the wrong sign where couplings compete.", "With the same couplings, quantum spins S would have mean-field and Curie–Weiss temperatures (S + 1)/S times as large as these classical ones.", "The remaining notes are on the crystal's structure and ground state.", "A partly filled 5f shell has several states in r²SCAN, and a calculation can end in one that is up to 0.1 eV per atom above the lowest, with another gap and another ranking of the magnetic orders.", "The ground state's moments on neptunium are the spins alone, without the orbital moments that spin–orbit coupling brings. The real moments on neptunium, and their order, may be quite different, or they may vanish.", "r²SCAN puts the filled 5f levels of neptunium too high and the empty ones too low, so the real gap may be much wider than r²SCAN's.", "r²SCAN+rVV10 can choose the wrong magnetic order, or give one to a crystal that really has none."], "caution": "Some of these results are doubtful; see the notes after them.", "values": {"neel_temperature_K": null}, "structure": {"cell": {"a": 6.828, "c": 9.735}, "sites": [["Np", "2e", 0, 0, 0.25], ["P", "4j", 0.0606, 0.3472, 0], ["S", "4j", 0.1812, 0.8282, 0], ["S", "8k", 0.2188, 0.3184, 0.1731]], "relaxed_in": "r²SCAN+rVV10", "starting_structure": "a guess, made by putting other elements into another crystal's structure, and relaxing or resizing it with learned potentials"}, "ground_state": {"method": "r²SCAN+rVV10", "program": "dft", "energy_above_hull_meV_per_atom": 10, "magnetic_order": "antiferromagnetic"}, "notes_on_the_results": {"notes": ["The fit is too poor for any of the figures below to be given as a value. Such a misfit comes from couplings of more than two spins, from orbitals that are filled differently in different orders, or from longer couplings than could be fitted.", "They are fitted to E = −Σ J e·e over pairs of unit vectors, so a positive J favours parallel spins. There are 4 couplings, out to 8.4 Å, which take in those of longer bonds. Of the couplings, 3 are too small to tell from none, and taken as none. The fit misses the energies by 8.4 meV per spin, where those energies span 37 meV per spin. The spins are Np 3.0 μB, by the orders' net moments. Spin–orbit coupling is left out, and the functional describes the f moments of Np badly, so what follows may be far from the truth.", "The chief couplings in meV, each with the first atom's number of such neighbours and how their spins lie: Np–Np +3.41 (4 at 8.39 Å, half opposed).", "All of one atom's couplings add up to: Np 0.00 meV. In such a sum each counts as positive where it favours this order. In the model, parallel spins lie 6.8 meV per spin below this order, with the structure held.", "Cooled in UppASD, the model ends in a spiral or canted state, 6.8 meV per spin below this order. In that state the Np–Np pairs at 8.39 Å that are opposed in this order have a mean cosine of +1.00. The gain is under twice what the fit misses its own energies by, so it doesn't show which state is really lower.", "In a classical Monte Carlo (UppASD) the cooled state orders at 34 K, against 53 K in mean field. That state isn't the collinear order that was calculated. The order's stiffness depends on distant couplings, which stand in for all longer ones, so the Monte Carlo's figure is rough. The Curie–Weiss temperature is +53 K for these classical spins.", "The remaining notes are on the crystal's structure and ground state.", "In its magnetic order, a distortion strains the crystal by up to 2.3% and shifts atoms by up to 0.07 Å, which is averaged out in the structure that is given."]}, "run_times": {"this_property": ["r²SCAN+rVV10 single point, 11 runs (spin-polarised): from 25 s (18 atoms, 36 k-points) to 4.1 min (36 atoms, 24 k-points) on 16 vCPUs (Intel Xeon), summing to 17 min.", "UppASD, classical Heisenberg Monte Carlo temperature scan with the model's ground state (4 spins and 8 couplings per cell, supercells of some thousands of spins): 17 s on 16 vCPUs (Intel Xeon).", "Together these used 4.5 vCPU-hours."]}}